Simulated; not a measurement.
{"material": "C2/m As₂Te₃(100) on P2₁/m HfSe₃(001)", "family": "junctions of semiconductors and insulators", "design": {"substrate": "HfSe3", "film": "As2Te3", "fit": 1}, "method": "One abrupt interface between two stoichiometric slabs in vacuum, at 0 K, with the film strained to the substrate. Indices are on the axes of each space group's standard setting. Each crystal was relaxed beforehand in r²SCAN+rVV10 in VASP. The learned potential PET-MAD ranked its faces and endings, and with D3 chose the arrangement, and but for magnetic metals and some other magnets set the film's thinning and inner displacements and each slab's far face, which DFT holds as they are. r²SCAN+rVV10 in our DFT code (PAW, 480 eV, dipole correction) relaxed up to 6 Å on each side of the interface, and the same atoms of each slab alone, for up to three pairs of endings. The values are those of the pair with the highest work of separation less the cost of its two cuts, which is the potential's less what the bare slabs gain in DFT. Band edges are those of the unstrained bulk crystals in HSE06, plus any spin–orbit shift from r²SCAN in VASP, lined up by the atoms' potentials in each slab's middle, and followed to the interface along any field there.", "check_against_measurements": {"summary": "The valence offsets were compared with published measurements on 103 pairs, whatever face was measured, and the conduction offsets on 40, many of them derived from measured gaps. They were 0.91 and 0.93 eV off (root mean square). Half of the valence offsets were within 0.38 eV, but 19 missed by over 1 eV, and the worst by 3.9 eV. Sorted afterwards, those with a face that is said to be made neutral by a partly filled plane, or with a warning of a field, did no better than predicting no change, and those with a gap of over 6 eV were about 1.2 eV off. The work and the dipole are unchecked. About a fifth of the library was added after this comparison: most of its magnets, ordered alloys and semimetals, every crystal of over 24 atoms, and those with Pr, Nd or a noble gas.", "properties": {"valence offset": {"bar": "missed, with a mean error in a change of 0.92 eV, against a bar of 0.35 and 1.76 for predicting no change", "least_change_taken_as_resolved": "0.95 eV"}, "conduction offset": {"bar": "missed, with a mean error in a change of 0.70 eV, against a bar of 0.35 and 1.42 for predicting no change", "least_change_taken_as_resolved": "0.95 eV"}}}, "known_limit": "Our DFT code often warns that a k-mesh, which is shifted off Γ, lacks the crystal's symmetry. For 107 bulk crystals with that warning, the HSE06 gaps were within 0.1 eV of VASP's. Its effect on the slabs is untested.", "warnings": ["Spin–orbit coupling may close or invert As₂Te₃'s gap, which these edges don't allow for, so they may be out by a few tenths of an eV.", "Nothing tests how far the two crystals would react in time, or whether this interface could be grown. Other faces, endings or oxygen contents can give very different values."], "caution": "Some of these results are doubtful; see the notes after them.", "substrate": {"formula": "HfSe3", "space_group": "P2_1/m", "lattice_lengths_A": [5.377, 3.723, 9.495], "face": "(001)", "cells_in_the_ending": 1, "outer_planes_before_relaxing": "Se₂, Hf at 1.6 Å, Se at 2.6 Å", "on_the_relaxed_bare_face": "each element's outermost atom lies at a depth of 0.0 Å for Se and 1.6 Å for Hf", "hse06_gap_eV": 0.83, "r2scan_rvv10_gap_without_spin_orbit_coupling_eV": 0.45, "spin_orbit_coupling_included": true, "bare_ionisation_energy_eV": 5.64, "bare_electron_affinity_eV": 4.82}, "film": {"formula": "As2Te3", "space_group": "C2/m", "lattice_lengths_A": [14.653, 4.022, 10.022], "face": "(100)", "cells_in_the_ending": 1, "outer_planes_before_relaxing": "Te, AsTe at 1.3 Å, AsTe at 2.6 Å", "on_the_relaxed_bare_face": "each element's outermost atom lies at a depth of 0.0 Å for Te and 1.2 Å for As", "note": "The lattice lengths are the unstrained crystal's, and the bare levels the strained film's.", "hse06_gap_eV": 0.67, "r2scan_rvv10_gap_without_spin_orbit_coupling_eV": 0.57, "spin_orbit_coupling_included": true, "bare_ionisation_energy_eV": 4.92, "bare_electron_affinity_eV": 4.26}, "fit": "3 cells of As₂Te₃(100) on 6 of HfSe₃(001), with [011] along [100], in 120.1 Å² and 264 atoms; the film is strained by +3.8% and −4.3% in the plane and +0.9% along its normal", "values": {"valence_offset_eV": 0.73, "conduction_offset_eV": 0.57, "work_of_separation_J_per_m2": 0.22, "shortest_distance_across_A": 3.62, "interface_dipole_eV": 0.01, "alignment": "staggered (type II), with the lower conduction edge in HfSe₃ and the higher valence edge in As₂Te₃"}, "standard_errors": {"valence_offset_eV": 0.2, "conduction_offset_eV": 0.2, "interface_dipole_eV": 0.2}, "definitions": {"valence_offset_eV": "The film's valence edge less the substrate's.", "conduction_offset_eV": "The film's conduction edge less the substrate's.", "work_of_separation_J_per_m2": "The energy to part the interface into two relaxed slabs, with the film still strained.", "shortest_distance_across_A": "The shortest distance between an atom of the substrate and one of the film.", "interface_dipole_eV": "How far joining raises the film's levels against the substrate's, from where a common vacuum level puts them.", "standard_errors": "Rough allowances for tied endings, a field in a slab, charge in r²SCAN's bands or a semimetal's gap on the k-mesh. They aren't statistical, and leave out the method's own error."}, "search": ["the learned potential PET-MAD, with D3's dispersion, relaxed 32 placings, and has a work of separation of 0.23 J/m² for this one", "HfSe₃ ends, before relaxing and in one cell of its face, in Se₂, Hf at 1.6 Å, Se at 2.6 Å", "As₂Te₃ ends, before relaxing and in one cell of its face, in Te, AsTe at 1.3 Å, AsTe at 2.6 Å"], "other_endings": [], "bonding": "shortest distance across 3.62 Å (Te–Se, the film's atom first); contacts within 1.17 times their covalent radii and 0.7 Å of both atoms' shortest: none", "structure": {"cell_A": [[0.0, 10.753, 0.0], [-11.169, -5.377, 0.0], [0.0, 0.0, 71.68]], "symbols": "Se Se Hf Se Se Hf Se Se Se Se Hf Se Se Hf Se Se Se Se Hf Se Se Hf Se Se Se Se Hf Se Se Hf Se Se Se Se Hf Se Se Hf Se Se Se Se Hf Se Se Hf Se Se Se Se Hf Se Se Hf Se Se Se Se Hf Se Se Hf Se Se Se Se Hf Se Se Hf Se Se Se Se Hf Se Se Hf Se Se Se Se Hf Se Se Hf Se Se Se Se Hf Se Se Hf Se Se Se Se Hf Se Se Hf Se Se Se Se Hf Se Se Hf Se Se Se Se Hf Se Se Hf Se Se Se Se Hf Se Se Hf Se Se Se Se Hf Se Se Hf Se Se Se Se Hf Se Se Hf Se Se Te As Te As Te Te As Te As Te Te As Te As Te Te As Te As Te Te As Te As Te Te As Te As Te Te As Te As Te Te As Te As Te Te As Te As Te Te As Te As Te Te As Te As Te Te As Te As Te Te As Te As Te Te As Te As Te Te As Te As Te Te As Te As Te Te As Te As Te Te As Te As Te Te As Te As Te Te As Te As Te Te As Te As Te Te As Te As Te Te As Te As Te Te As Te As Te", "substrate_atoms": 144, "positions_from_the_learned_potential_A": [[-6.51, 5.16, 7.66], [-6.52, 2.14, 7.68], [-4.66, 0.96, 9.29], [-4.65, 3.65, 10.27], [-6.52, 0.96, 11.26], [-6.52, 3.65, 12.24], [-4.65, 2.45, 13.84], [-4.65, 4.82, 13.87], [-6.52, 1.01, 17.08], [-6.52, 3.38, 17.11], [-4.65, 2.18, 18.71], [-4.65, 4.88, 19.69], [-6.52, 2.18, 20.68], [-6.52, 4.88, 21.66], [-4.65, 3.68, 23.25], [-4.65, 0.67, 23.29], [-6.52, 2.24, 26.5], [-6.52, 4.61, 26.53], [-4.65, 3.42, 28.13], [-4.66, 0.73, 29.09], [-6.52, 3.41, 30.1], [-6.53, 0.72, 31.05], [-4.65, 4.91, 32.72], [-4.68, 1.89, 32.66], [-6.51, -0.21, 7.66], [-6.52, 7.52, 7.68], [-4.66, 6.34, 9.29], [-4.65, -1.73, 10.27], [-6.52, 6.33, 11.26], [-6.52, -1.73, 12.24], [-4.65, 7.83, 13.84], [-4.65, -0.56, 13.87], [-6.52, 6.39, 17.08], [-6.52, -2.0, 17.11], [-4.65, 7.56, 18.71], [-4.65, -0.5, 19.69], [-6.52, 7.56, 20.68], [-6.52, -0.5, 21.66], [-4.65, -1.69, 23.25], [-4.65, 6.05, 23.29], [-6.52, -3.13, 26.5], [-6.52, -0.77, 26.53], [-4.65, -1.96, 28.13], [-4.65, 6.1, 29.13], [-6.51, -1.97, 30.09], [-6.5, 6.09, 31.09], [-4.64, -0.47, 32.63], [-4.66, 7.28, 32.74], [-2.79, 5.16, 7.66], [-2.8, 2.14, 7.68], [-0.93, 0.96, 9.29], [-0.93, 3.65, 10.27], [-2.79, 0.96, 11.26], [-2.79, 3.65, 12.24], [-0.93, 2.45, 13.84], [-0.93, 4.82, 13.87], [-2.79, 1.01, 17.08], [-2.79, 3.38, 17.11], [-0.93, 2.18, 18.71], [-0.93, 4.88, 19.69], [-2.79, 2.18, 20.68], [-2.79, 4.88, 21.66], [-0.93, 3.68, 23.25], [-0.93, 0.67, 23.29], [-2.79, 2.24, 26.5], [-2.79, 4.61, 26.53], [-0.93, 3.42, 28.13], [-0.92, 0.72, 29.1], [-2.79, 3.41, 30.1], [-2.79, 0.73, 31.04], [-0.93, 4.94, 32.74], [-0.94, 1.93, 32.62], [-2.79, -0.21, 7.66], [-2.8, 7.52, 7.68], [-0.93, 6.34, 9.29], [-0.93, 9.03, 10.27], [-2.79, 6.33, 11.26], [-2.79, 9.02, 12.24], [-0.93, 7.83, 13.84], [-0.93, 10.19, 13.87], [-2.79, 6.39, 17.08], [-2.79, 8.75, 17.11], [-0.93, 7.56, 18.71], [-0.93, 10.25, 19.69], [-2.79, 7.56, 20.68], [-2.79, -0.5, 21.66], [-0.93, 9.06, 23.25], [-0.93, 6.05, 23.29], [-2.79, 7.62, 26.5], [-2.79, -0.77, 26.53], [-0.93, 8.79, 28.13], [-0.94, 6.11, 29.12], [-2.79, 8.79, 30.1], [-2.79, 6.1, 31.11], [-0.92, -0.43, 32.69], [-0.94, 7.3, 32.72], [-10.24, -0.21, 7.66], [-10.24, -3.23, 7.68], [-8.38, 6.34, 9.29], [-8.38, -1.73, 10.27], [-10.24, -4.42, 11.26], [-10.24, -1.73, 12.24], [-8.38, -2.92, 13.84], [-8.38, -0.56, 13.87], [-10.24, -4.36, 17.08], [-10.24, -2.0, 17.11], [-8.38, -3.19, 18.71], [-8.38, -0.5, 19.69], [-10.24, -3.19, 20.68], [-10.24, -0.5, 21.66], [-8.38, -1.69, 23.25], [-8.38, 6.05, 23.29], [-10.24, -3.13, 26.5], [-10.24, -0.77, 26.53], [-8.38, -1.96, 28.13], [-8.36, 6.1, 29.11], [-10.24, -1.96, 30.09], [-10.22, -4.65, 31.06], [-8.4, -0.5, 32.62], [-8.36, -3.48, 32.71], [-10.24, 5.16, 7.66], [-10.24, 2.14, 7.68], [-8.38, 0.96, 9.29], [-8.38, 3.65, 10.27], [-10.24, 0.96, 11.26], [-10.24, 3.65, 12.24], [-8.38, 2.45, 13.84], [-8.38, 4.82, 13.87], [-10.24, 1.01, 17.08], [-10.24, 3.38, 17.11], [-8.38, 2.18, 18.71], [-8.38, 4.88, 19.69], [-10.24, 2.18, 20.68], [-10.24, 4.88, 21.66], [-8.38, 3.68, 23.25], [-8.38, 0.67, 23.29], [-10.24, 2.24, 26.5], [-10.24, 4.61, 26.53], [-8.38, 3.42, 28.13], [-8.39, 0.73, 29.11], [-10.24, 3.41, 30.1], [-10.26, 0.74, 31.08], [-8.38, 4.91, 32.7], [-8.37, 1.86, 32.75], [-7.39, 0.78, 64.02], [-4.93, 0.47, 62.82], [-10.58, 2.87, 62.64], [-7.99, 2.33, 61.53], [-6.05, -2.4, 61.17], [-9.16, -0.24, 60.48], [-7.2, 5.81, 60.14], [-8.38, 3.46, 59.04], [-6.53, -1.23, 58.86], [-4.08, -1.58, 57.67], [-9.41, 0.46, 56.62], [-6.98, 0.11, 55.43], [-8.85, 4.33, 55.24], [-10.03, 1.98, 54.15], [-8.1, -2.71, 53.83], [-7.47, 1.23, 53.09], [-9.26, 5.49, 52.77], [-10.45, 3.15, 51.68], [-8.61, -1.6, 51.49], [-6.16, -1.95, 50.3], [-7.77, 1.88, 49.26], [-5.34, 1.53, 48.06], [-10.93, 3.96, 47.88], [-8.39, 3.41, 46.78], [-6.46, -1.29, 46.46], [-9.55, 0.87, 45.72], [-3.9, 8.71, 45.41], [-8.81, 4.57, 44.31], [-6.97, -0.17, 44.13], [-4.52, -0.52, 42.93], [-9.85, 1.51, 41.89], [-7.38, 1.2, 40.69], [-9.25, 5.43, 40.54], [-10.43, 3.12, 39.41], [-8.47, -1.59, 39.1], [-7.89, 2.35, 38.38], [-5.91, -2.37, 38.05], [-10.8, 4.27, 36.92], [-8.96, -0.49, 36.76], [-6.5, -0.87, 35.63], [-11.11, -1.01, 64.02], [-8.66, -1.32, 62.82], [-3.13, 6.45, 62.64], [-0.54, 5.92, 61.53], [-9.77, -4.19, 61.17], [-1.71, 3.34, 60.48], [-10.93, 4.02, 60.14], [-0.93, 7.04, 59.04], [-10.25, -3.02, 58.86], [-7.8, -3.37, 57.67], [-1.96, 4.04, 56.62], [-10.7, -1.69, 55.43], [-1.4, 7.91, 55.24], [-2.59, 5.57, 54.15], [-0.66, 0.87, 53.83], [-0.02, 4.82, 53.09], [-1.82, 9.08, 52.77], [-3.0, 6.73, 51.68], [-1.16, 1.99, 51.49], [-9.89, -3.74, 50.3], [-0.32, 5.47, 49.26], [-9.06, -0.26, 48.06], [-3.48, 7.55, 47.88], [-0.95, 6.99, 46.78], [-10.18, -3.08, 46.46], [-2.1, 4.45, 45.72], [-7.62, 6.92, 45.41], [-1.36, 8.16, 44.31], [-10.69, -1.96, 44.13], [-8.24, -2.31, 42.93], [-2.4, 5.1, 41.89], [-11.1, -0.6, 40.69], [-1.8, 9.0, 40.57], [-2.97, 6.71, 39.42], [-1.01, 2.0, 39.12], [-0.43, 5.93, 38.38], [-9.64, -4.15, 38.04], [-3.34, 7.86, 36.92], [-1.53, 3.11, 36.79], [-10.25, -2.6, 35.61], [-3.67, 2.57, 64.02], [-1.21, 2.26, 62.82], [-6.85, 4.66, 62.64], [-4.26, 4.12, 61.53], [-2.32, -0.6, 61.17], [-5.43, 1.55, 60.48], [-3.48, 7.6, 60.14], [-4.65, 5.25, 59.04], [-2.8, 0.56, 58.86], [-0.36, 0.21, 57.67], [-5.69, 2.25, 56.62], [-3.26, 1.9, 55.43], [-5.13, 6.12, 55.24], [-6.31, 3.78, 54.15], [-4.38, -0.92, 53.83], [-3.75, 3.03, 53.09], [-5.54, 7.29, 52.77], [-6.73, 4.94, 51.68], [-4.88, 0.2, 51.49], [-2.44, -0.15, 50.3], [-4.05, 3.67, 49.26], [-1.61, 3.32, 48.06], [-7.21, 5.75, 47.88], [-4.67, 5.2, 46.78], [-2.74, 0.5, 46.46], [-5.83, 2.66, 45.72], [-0.18, 10.5, 45.41], [-5.08, 6.36, 44.31], [-3.24, 1.62, 44.13], [-0.8, 1.27, 42.93], [-6.13, 3.31, 41.89], [-3.66, 2.99, 40.69], [-5.52, 7.21, 40.56], [-6.7, 4.91, 39.41], [-4.75, 0.2, 39.11], [-4.16, 4.13, 38.37], [-2.19, -0.57, 38.05], [-7.06, 6.06, 36.91], [-5.25, 1.29, 36.77], [-2.79, 0.95, 35.66]], "relaxed_positions_A": [[-6.51, 5.16, 7.66], [-6.52, 2.14, 7.68], [-4.66, 0.96, 9.29], [-4.65, 3.65, 10.27], [-6.52, 0.96, 11.26], [-6.52, 3.65, 12.24], [-4.65, 2.45, 13.84], [-4.65, 4.82, 13.87], [-6.52, 1.01, 17.08], [-6.52, 3.38, 17.11], [-4.65, 2.18, 18.71], [-4.65, 4.88, 19.69], [-6.52, 2.18, 20.68], [-6.52, 4.88, 21.66], [-4.65, 3.68, 23.25], [-4.65, 0.67, 23.29], [-6.52, 2.24, 26.5], [-6.52, 4.61, 26.53], [-4.65, 3.42, 28.13], [-4.66, 0.73, 29.09], [-6.52, 3.41, 30.1], [-6.53, 0.72, 31.06], [-4.65, 4.91, 32.72], [-4.67, 1.9, 32.66], [-6.51, -0.21, 7.66], [-6.52, 7.52, 7.68], [-4.66, 6.34, 9.29], [-4.65, -1.73, 10.27], [-6.52, 6.33, 11.26], [-6.52, -1.73, 12.24], [-4.65, 7.83, 13.84], [-4.65, -0.56, 13.87], [-6.52, 6.39, 17.08], [-6.52, -2.0, 17.11], [-4.65, 7.56, 18.71], [-4.65, -0.5, 19.69], [-6.52, 7.56, 20.68], [-6.52, -0.5, 21.66], [-4.65, -1.69, 23.25], [-4.65, 6.05, 23.29], [-6.52, -3.13, 26.5], [-6.52, -0.77, 26.53], [-4.65, -1.96, 28.13], [-4.65, 6.1, 29.12], [-6.51, -1.97, 30.09], [-6.51, 6.09, 31.09], [-4.63, -0.47, 32.63], [-4.67, 7.28, 32.73], [-2.79, 5.16, 7.66], [-2.8, 2.14, 7.68], [-0.93, 0.96, 9.29], [-0.93, 3.65, 10.27], [-2.79, 0.96, 11.26], [-2.79, 3.65, 12.24], [-0.93, 2.45, 13.84], [-0.93, 4.82, 13.87], [-2.79, 1.01, 17.08], [-2.79, 3.38, 17.11], [-0.93, 2.18, 18.71], [-0.93, 4.88, 19.69], [-2.79, 2.18, 20.68], [-2.79, 4.88, 21.66], [-0.93, 3.68, 23.25], [-0.93, 0.67, 23.29], [-2.79, 2.24, 26.5], [-2.79, 4.61, 26.53], [-0.93, 3.42, 28.13], [-0.92, 0.72, 29.09], [-2.79, 3.42, 30.09], [-2.79, 0.73, 31.04], [-0.93, 4.94, 32.74], [-0.95, 1.94, 32.6], [-2.79, -0.21, 7.66], [-2.8, 7.52, 7.68], [-0.93, 6.34, 9.29], [-0.93, 9.03, 10.27], [-2.79, 6.33, 11.26], [-2.79, 9.02, 12.24], [-0.93, 7.83, 13.84], [-0.93, 10.19, 13.87], [-2.79, 6.39, 17.08], [-2.79, 8.75, 17.11], [-0.93, 7.56, 18.71], [-0.93, 10.25, 19.69], [-2.79, 7.56, 20.68], [-2.79, -0.5, 21.66], [-0.93, 9.06, 23.25], [-0.93, 6.05, 23.29], [-2.79, 7.62, 26.5], [-2.79, -0.77, 26.53], [-0.93, 8.79, 28.13], [-0.94, 6.1, 29.12], [-2.79, 8.79, 30.09], [-2.8, 6.11, 31.1], [-0.93, -0.43, 32.7], [-0.94, 7.31, 32.7], [-10.24, -0.21, 7.66], [-10.24, -3.23, 7.68], [-8.38, 6.34, 9.29], [-8.38, -1.73, 10.27], [-10.24, -4.42, 11.26], [-10.24, -1.73, 12.24], [-8.38, -2.92, 13.84], [-8.38, -0.56, 13.87], [-10.24, -4.36, 17.08], [-10.24, -2.0, 17.11], [-8.38, -3.19, 18.71], [-8.38, -0.5, 19.69], [-10.24, -3.19, 20.68], [-10.24, -0.5, 21.66], [-8.38, -1.69, 23.25], [-8.38, 6.05, 23.29], [-10.24, -3.13, 26.5], [-10.24, -0.77, 26.53], [-8.38, -1.96, 28.13], [-8.37, 6.1, 29.11], [-10.24, -1.96, 30.09], [-10.23, -4.65, 31.07], [-8.4, -0.49, 32.6], [-8.36, -3.49, 32.7], [-10.24, 5.16, 7.66], [-10.24, 2.14, 7.68], [-8.38, 0.96, 9.29], [-8.38, 3.65, 10.27], [-10.24, 0.96, 11.26], [-10.24, 3.65, 12.24], [-8.38, 2.45, 13.84], [-8.38, 4.82, 13.87], [-10.24, 1.01, 17.08], [-10.24, 3.38, 17.11], [-8.38, 2.18, 18.71], [-8.38, 4.88, 19.69], [-10.24, 2.18, 20.68], [-10.24, 4.88, 21.66], [-8.38, 3.68, 23.25], [-8.38, 0.67, 23.29], [-10.24, 2.24, 26.5], [-10.24, 4.61, 26.53], [-8.38, 3.42, 28.13], [-8.39, 0.73, 29.1], [-10.24, 3.42, 30.1], [-10.25, 0.74, 31.08], [-8.38, 4.9, 32.69], [-8.37, 1.86, 32.76], [-7.36, 0.78, 63.99], [-4.9, 0.47, 62.8], [-10.54, 2.87, 62.61], [-7.96, 2.34, 61.5], [-6.02, -2.39, 61.14], [-9.13, -0.24, 60.45], [-7.17, 5.81, 60.11], [-8.35, 3.46, 59.01], [-6.49, -1.23, 58.83], [-4.05, -1.58, 57.64], [-9.38, 0.46, 56.59], [-6.95, 0.11, 55.4], [-8.82, 4.33, 55.22], [-10.0, 1.99, 54.12], [-8.07, -2.71, 53.8], [-7.44, 1.24, 53.06], [-9.23, 5.5, 52.74], [-10.42, 3.15, 51.65], [-8.58, -1.59, 51.46], [-6.13, -1.94, 50.27], [-7.74, 1.88, 49.23], [-5.31, 1.53, 48.03], [-10.9, 3.97, 47.85], [-8.36, 3.41, 46.75], [-6.43, -1.29, 46.43], [-9.52, 0.87, 45.69], [-3.87, 8.71, 45.38], [-8.78, 4.57, 44.28], [-6.93, -0.17, 44.1], [-4.49, -0.52, 42.91], [-9.82, 1.52, 41.86], [-7.35, 1.18, 40.65], [-9.24, 5.42, 40.54], [-10.41, 3.1, 39.43], [-8.46, -1.6, 39.16], [-7.87, 2.34, 38.35], [-5.92, -2.37, 38.06], [-10.79, 4.29, 36.92], [-9.0, -0.46, 36.85], [-6.53, -0.83, 35.69], [-11.08, -1.01, 63.99], [-8.62, -1.32, 62.8], [-3.1, 6.46, 62.61], [-0.51, 5.92, 61.5], [-9.74, -4.18, 61.14], [-1.68, 3.34, 60.45], [-10.89, 4.02, 60.11], [-0.9, 7.05, 59.01], [-10.22, -3.02, 58.83], [-7.77, -3.37, 57.64], [-1.93, 4.04, 56.59], [-10.67, -1.68, 55.4], [-1.37, 7.92, 55.22], [-2.56, 5.57, 54.12], [-0.62, 0.87, 53.8], [0.01, 4.82, 53.06], [-1.79, 9.08, 52.74], [-2.97, 6.73, 51.65], [-1.13, 1.99, 51.46], [-9.85, -3.74, 50.27], [-0.29, 5.47, 49.23], [-9.03, -0.26, 48.03], [-3.45, 7.55, 47.85], [-0.92, 7.0, 46.75], [-10.15, -3.08, 46.43], [-2.07, 4.46, 45.69], [-7.59, 6.92, 45.38], [-1.33, 8.16, 44.28], [-10.66, -1.96, 44.1], [-8.21, -2.31, 42.91], [-2.37, 5.1, 41.86], [-11.07, -0.62, 40.65], [-1.79, 8.99, 40.57], [-2.96, 6.69, 39.44], [-1.01, 1.99, 39.16], [-0.43, 5.93, 38.35], [-9.65, -4.16, 38.04], [-3.34, 7.88, 36.93], [-1.56, 3.14, 36.86], [-10.27, -2.57, 35.67], [-3.64, 2.57, 63.99], [-1.18, 2.27, 62.8], [-6.82, 4.67, 62.61], [-4.23, 4.13, 61.5], [-2.29, -0.6, 61.14], [-5.4, 1.55, 60.45], [-3.45, 7.61, 60.11], [-4.62, 5.25, 59.01], [-2.77, 0.57, 58.83], [-0.33, 0.22, 57.64], [-5.66, 2.25, 56.59], [-3.22, 1.9, 55.4], [-5.09, 6.12, 55.22], [-6.28, 3.78, 54.12], [-4.35, -0.92, 53.8], [-3.71, 3.03, 53.06], [-5.51, 7.29, 52.74], [-6.7, 4.94, 51.65], [-4.85, 0.2, 51.46], [-2.41, -0.15, 50.27], [-4.01, 3.68, 49.23], [-1.58, 3.33, 48.03], [-7.18, 5.76, 47.85], [-4.64, 5.2, 46.75], [-2.71, 0.51, 46.43], [-5.8, 2.66, 45.69], [-0.15, 10.51, 45.38], [-5.05, 6.37, 44.28], [-3.21, 1.62, 44.1], [-0.77, 1.27, 42.91], [-6.1, 3.31, 41.86], [-3.62, 2.97, 40.65], [-5.52, 7.2, 40.55], [-6.68, 4.89, 39.43], [-4.74, 0.19, 39.17], [-4.15, 4.13, 38.35], [-2.2, -0.57, 38.06], [-7.06, 6.08, 36.92], [-5.28, 1.32, 36.86], [-2.8, 0.98, 35.72]], "largest_force_eV_per_A": 0.039}, "notes_on_the_results": {"warnings": ["In r²SCAN's narrower gaps the two crystals' bands overlap, so charge that passes between them may make the offsets too small."]}, "run_times": ["structure search with the learned potential PET-MAD and D3 (264 atoms): 547 s on 16 vCPUs (AMD EPYC).", "r²SCAN+rVV10 potentials and edges of a bulk crystal in our DFT code, 2 runs (8 to 10 atoms): 6 s each on 16 vCPUs (AMD EPYC).", "HSE06 band edges of a bulk crystal in our DFT code, 2 runs (8 to 10 atoms): 15 to 19 s each on 16 vCPUs (AMD EPYC).", "r²SCAN+rVV10 relaxation of a slab in our DFT code (264 atoms): 1,086 s on 60 vCPUs (Intel Xeon).", "r²SCAN+rVV10 single point of a slab in our DFT code (264 atoms): 633 s on 60 vCPUs (Intel Xeon).", "r²SCAN+rVV10 relaxation of a slab in our DFT code, 2 runs (120 to 144 atoms): 193 to 194 s each on 16 vCPUs (AMD EPYC).", "r²SCAN+rVV10 single point of a slab in our DFT code, 2 runs (120 to 144 atoms): 144 to 198 s each on 16 vCPUs (Intel Xeon).", "r²SCAN+rVV10 relaxation of a slab in our DFT code, with no result as it stopped with an error, 2 runs: 566 to 581 s each on 16 vCPUs (AMD EPYC).", "r²SCAN+rVV10 single point of a slab in our DFT code, with no result as it stopped with an error, 2 runs: 660 to 1,152 s each on 16 vCPUs (AMD EPYC, Intel Xeon)."]}